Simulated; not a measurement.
{"formula": "GdTcSi", "space_group": "P4/nmm", "property": "magnetic ground state among collinear orders", "method": {"name": "r²SCAN", "program": "dft", "known_error": "On compounds whose moments are Gd's in our tests, it told rightly whether a magnet has a net moment or is an antiferromagnet in 74 of 88, and gave a net moment to 14 of the 68 antiferromagnets. Its competing phases and elements may have used any of our builds. Put on one zero, their energies agreed within 0.13 meV per atom in nine of ten, but about one magnetic run in fifty ended in another state."}, "notes": ["The moments are spins alone, and a site's is that within a sphere whose radius is about 0.4 of its atom's shortest bond.", "r²SCAN can choose the wrong magnetic order in a metal."], "caution": "Some of these results are doubtful; see the notes after them.", "structure": {"origin_choice": 2, "cell": {"a": 4.358, "c": 6.37}, "sites": [["Gd", "2c", 0.25, 0.25, 0.3122], ["Tc", "2a", 0.75, 0.25, 0], ["Si", "2c", 0.25, 0.25, 0.8207]], "relaxed_in": "r²SCAN", "starting_structure": "a guess, made by putting other elements into another crystal's structure, and relaxing or resizing it with learned potentials"}, "values": {"magnetic_order": "antiferromagnetic", "kind_of_order_is_decided_in_this_method": true, "net_moment_μB_per_formula_unit": 0.0, "site_moments_μB": {"Gd": [7.13, -7.13], "Tc": [0.16, -0.16]}, "list_of_orders": [{"order": "the ground state's order (spins opposed in all of the Gd–Gd pairs at 3.90 Å and none at 5.05 Å)", "energy_meV_per_magnetic_atom": -13.8}, {"order": "parallel spins", "energy_meV_per_magnetic_atom": 0}, {"order": "spins opposed in half of the Gd–Gd pairs at 3.90 Å, half at 5.05 Å and none at 6.40 Å", "energy_meV_per_magnetic_atom": 0.7}, {"order": "spins opposed in half of the Gd–Gd pairs at 3.90 Å, half at 5.05 Å and all at 6.40 Å", "energy_meV_per_magnetic_atom": 10.4}]}, "ground_state": {"method": "r²SCAN", "program": "dft", "energy_above_hull_meV_per_atom": 39}, "notes_on_the_results": {"notes": ["By their coarse meshes of k-points, the list's energies can be several meV off.", "Spins are opposed in all of the Gd–Gd pairs at 3.90 Å and in none at 4.36 Å. The spins form (001) layers 2.4 to 4.0 Å apart, two up and two down.", "This is the lowest state found from eight collinear starts. The list's distances and energies, per Gd, are from rougher runs with fewer k-points, on the structure relaxed from parallel spins. With the two compared states relaxed and with the full k-points, this state lies 12.1 meV per Gd below parallel spins. The list leaves out further states, from +11.8 up."]}}